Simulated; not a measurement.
{"property": "segregation of a dopant, solute or vacancy to a planar fault", "host": "Ti", "host_structure": "hcp", "fault": "I2 stacking fault on (0 0 0 1)", "guest": "interstitial O", "series": ["Interstitials at the I2 stacking fault on (0 0 0 1) in hcp Ti"], "definition": "A segregation energy is that of the cell with the guest at a site, less that with it at the reference, 11.6 Å from the fault's middle. A negative one means that the fault binds the guest.", "method": "r²SCAN, with plane waves and PAW, in a fixed periodic cell of 120 sites, in which the faults lie 23 Å apart and the guest 10.2 Å from its images. The learned potential PET-MAD, which knows no charge, relaxed 12 starts, in the empty spheres near the fault and far from it. r²SCAN relaxed every atom from 4 starts, among them the potential's lowest forms, keeping each start's symmetry. The plane waves faded out smoothly about a cutoff of 540 eV, with Gaussian smearing of 0.2 eV, and energies are taken to zero width. It was relaxed on 3×3×1 k-points, and its energy is on 6×6×2. The DFT code's search for lower electronic states ran on each final structure, on the coarser mesh, and included magnetic ones. PBEsol and RPBE repeated the main sites as single points on r²SCAN's structures, at 510 and 510 eV. The structures were scaled by 0.989 for PBEsol and 1.011 for RPBE, which brings the pure host to that functional's own volume. There is no spin–orbit coupling, and no vibration or temperature. Neighbours are listed out to 3.51 Å, or to 1.22 times the nearest one's distance if that is more.", "known_errors": "These segregation energies haven't been checked against measurements. Wider or longer cells, or denser k-meshes, moved the energies of ten substitutional solutes in nonmagnetic elemental metals by 0.005 eV (5%) on average, and at most by 0.02. Larger cells weren't tried in compounds. A search with three times the starts and no symmetry changed one of 13 cases drawn at random, none of them an interstitial, by over 0.01 eV. That was Ni in TiN, by 0.06, which can leave its site in several directions. A metal's expansion is an estimate, corrected by the finer mesh's stress and a guessed stiffness, and can differ by 0.05 Å from its relaxed structure's.", "doubts": ["Some of these results are doubtful; see the notes after them."], "segregation_energy_on_the_lowest_site_found_in_the_fault's_own_layers_eV": {"r2SCAN": -0.092, "PBEsol": -0.102, "RPBE": -0.086}, "agreement": "The methods agree on the sign. They span 0.016, or 17% of their mean size.", "sites": [{"height_ang": 0.0, "segregation_energy_eV": {"r2SCAN": -0.044}, "r2SCAN": {"neighbours_ang": "6 Ti at 2.091", "segregation_on_the_coarser_mesh_eV": -0.037}}, {"height_ang": -2.34, "segregation_energy_eV": {"r2SCAN": -0.092, "PBEsol": -0.102, "RPBE": -0.086}, "r2SCAN": {"neighbours_ang": "3 Ti at 2.065, 3 Ti at 2.103", "segregation_on_the_coarser_mesh_eV": -0.088}}, {"height_ang": -4.67, "segregation_energy_eV": {"r2SCAN": -0.069}, "r2SCAN": {"neighbours_ang": "6 Ti at 2.076", "segregation_on_the_coarser_mesh_eV": -0.075}}, {"height_ang": 11.64, "role": "the reference", "stands_at_eV": 0.0, "r2SCAN": {"neighbours_ang": "6 Ti at 2.073"}}], "relaxation_volume_at_the_reference_from_the_cell's_pressure_r2SCAN_ang3": 3.3, "clean_fault_r2SCAN": {"energy_mJ_per_m2": 343, "expansion_along_the_normal_ang": 0.08, "volume_for_each_site_ang3": 17.38}, "perfect_crystal_r2SCAN": {"space_group": "P6_3/mmc (194)", "unstrained_cell_to_which_the_indices_refer": {"a_ang": 2.936, "b_ang": 2.936, "c_ang": 4.639, "alpha": 90.0, "beta": 90.0, "gamma": 120.0}, "bulk_modulus_at_fixed_shape_and_sites_GPa": 117}, "structures_r2SCAN": {"about": "The atoms are those nearest the guest, in Å from it, with z along the fault's normal.", "cell_ang": [[8.808, -5.085, 0.0], [0.0, 10.17, 0.0], [-1.468, -0.848, 23.278]], "at_a_height_of_-2.34_ang": ["O 0.000 0.000 0.000", "Ti 1.462 0.844 -1.188", "Ti 0.000 -1.688 -1.189", "Ti -1.462 0.844 -1.189", "Ti -1.488 -0.859 1.212", "Ti -0.001 1.718 1.213", "Ti 1.487 -0.860 1.213", "Ti -2.962 -1.710 -1.203", "Ti 2.962 -1.710 -1.206", "Ti 0.000 3.420 -1.206", "Ti 0.002 0.001 3.627", "Ti 0.000 -3.446 1.191", "Ti -2.985 1.723 1.191", "Ti 2.985 1.723 1.191", "Ti 0.003 1.703 -3.491", "Ti 1.476 -0.849 -3.491", "Ti -1.478 -0.853 -3.491", "Ti -1.460 -2.536 3.507", "Ti -2.926 0.004 3.507", "Ti 1.464 -2.537 3.507", "Ti -1.465 2.536 3.507", "Ti 1.468 2.536 3.507", "Ti 2.930 0.004 3.507", "Ti -2.932 -3.376 1.170", "Ti -1.457 4.228 1.170", "Ti 2.933 -3.376 1.170", "Ti -4.390 -0.851 1.170", "Ti 1.472 -4.233 -1.184", "Ti -2.930 3.391 -1.184", "Ti 2.930 3.392 -1.186"], "at_the_reference": ["O 0.000 0.000 0.000", "Ti -1.466 -0.846 1.197", "Ti 1.466 0.846 -1.197", "Ti -0.001 1.693 1.197", "Ti 1.466 -0.847 1.197", "Ti 0.001 -1.693 -1.197", "Ti -1.466 0.847 -1.197", "Ti 2.952 1.704 1.190", "Ti -2.952 -1.704 -1.190", "Ti 0.000 -3.409 1.190", "Ti 2.952 -1.704 -1.190", "Ti -2.952 1.704 1.190", "Ti 0.000 3.409 -1.190", "Ti 1.479 0.854 3.481", "Ti -1.479 -0.854 -3.481", "Ti -0.001 -1.708 3.482", "Ti 1.479 -0.853 -3.482", "Ti -1.479 0.853 3.482", "Ti 0.001 1.708 -3.482", "Ti 2.935 3.389 -1.167", "Ti 4.403 0.847 -1.167", "Ti -2.935 -3.389 1.167", "Ti -1.468 4.236 1.167", "Ti 1.468 -4.236 -1.167", "Ti 2.935 -3.389 1.167", "Ti -2.935 3.389 -1.167", "Ti -4.403 -0.847 1.167", "Ti 2.947 1.701 -3.485", "Ti -2.947 -1.701 3.485", "Ti 0.000 -3.403 -3.484"]}, "notes_on_the_results": {"doubts": ["A site over 4 Å from the fault lies 0.07 eV below the reference. It may be a real trap, or a form that the search missed in the perfect crystal, which would make the binding too strong."]}, "run_times": ["r²SCAN relaxation of the perfect crystal, in the DFT code (2 atoms): 17 s on 8 vCPUs (AMD EPYC).", "r²SCAN relaxation of a fault, with single points of it and of the perfect crystal, in the DFT code (10 atoms): 127 s on 16 vCPUs (AMD EPYC).", "a search of a guest's sites and forms on the learned potential PET-MAD (120 atoms): 34 s on 16 vCPUs (AMD EPYC).", "r²SCAN runs of the wide cell without a guest, in the DFT code, 2 runs (120 atoms): 154 to 194 s each on 16 vCPUs (AMD EPYC, Intel Xeon).", "r²SCAN relaxation and single point of a guest at one site, in the DFT code, 4 runs (121 atoms): 902 to 1,155 s each on 32 vCPUs (AMD EPYC, AMD EPYC 9755).", "PBEsol search for the perfect crystal's volume, in the DFT code (2 atoms): 5 s on 8 vCPUs (AMD EPYC).", "PBEsol single points on r²SCAN's structures, in the DFT code, 2 runs (121 atoms): 591 to 763 s each on 16 vCPUs (Intel Xeon 6975P-C).", "RPBE search for the perfect crystal's volume, in the DFT code (2 atoms): 7 s on 8 vCPUs (AMD EPYC).", "RPBE single points on r²SCAN's structures, in the DFT code, 2 runs (121 atoms): 826 to 1,079 s each on 16 vCPUs (AMD EPYC 9755)."]}